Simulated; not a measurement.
{"material": "R-3 MgPSe₃(0001) on P-3m1 SnSe₂(0001)", "family": "junctions of semiconductors and insulators", "design": {"substrate": "SnSe2", "film": "MgPSe3", "fit": 1}, "method": "One abrupt interface between two stoichiometric slabs in vacuum, at 0 K, with the film strained to the substrate. Indices are on the axes of each space group's standard setting. Each crystal was relaxed beforehand in r²SCAN+rVV10 in VASP. The learned potential PET-MAD ranked its faces and endings, and with D3 chose the arrangement, and but for magnetic metals and some other magnets set the film's thinning and inner displacements and each slab's far face, which DFT holds as they are. r²SCAN+rVV10 in our DFT code (PAW, 480 eV, dipole correction) relaxed up to 6 Å on each side of the interface, and the same atoms of each slab alone, for up to three pairs of endings. The values are those of the pair with the highest work of separation less the cost of its two cuts, which is the potential's less what the bare slabs gain in DFT. Band edges are those of the unstrained bulk crystals in HSE06, plus any spin–orbit shift from r²SCAN in VASP, lined up by the atoms' potentials in each slab's middle, and followed to the interface along any field there.", "check_against_measurements": {"summary": "The valence offsets were compared with published measurements on 103 pairs, whatever face was measured, and the conduction offsets on 40, many of them derived from measured gaps. They were 0.91 and 0.93 eV off (root mean square). Half of the valence offsets were within 0.38 eV, but 19 missed by over 1 eV, and the worst by 3.9 eV. Sorted afterwards, those with a face that is said to be made neutral by a partly filled plane, or with a warning of a field, did no better than predicting no change, and those with a gap of over 6 eV were about 1.2 eV off. The work and the dipole are unchecked. About a fifth of the library was added after this comparison: most of its magnets, ordered alloys and semimetals, every crystal of over 24 atoms, and those with Pr, Nd or a noble gas.", "properties": {"valence offset": {"bar": "missed, with a mean error in a change of 0.92 eV, against a bar of 0.35 and 1.76 for predicting no change", "least_change_taken_as_resolved": "0.95 eV"}, "conduction offset": {"bar": "missed, with a mean error in a change of 0.70 eV, against a bar of 0.35 and 1.42 for predicting no change", "least_change_taken_as_resolved": "0.95 eV"}}}, "known_limit": "Our DFT code often warns that a k-mesh, which is shifted off Γ, lacks the crystal's symmetry. For 107 bulk crystals with that warning, the HSE06 gaps were within 0.1 eV of VASP's. Its effect on the slabs is untested.", "warnings": ["Nothing tests how far the two crystals would react in time, or whether this interface could be grown. Other faces, endings or oxygen contents can give very different values."], "substrate": {"formula": "SnSe2", "space_group": "P-3m1", "lattice_lengths_A": [3.835, 3.835, 6.22], "face": "(0001)", "cells_in_the_ending": 1, "outer_planes_before_relaxing": "Se, Sn at 1.6 Å", "on_the_relaxed_bare_face": "each element's outermost atom lies at a depth of 0.0 Å for Se and 1.6 Å for Sn", "hse06_gap_eV": 1.27, "r2scan_rvv10_gap_without_spin_orbit_coupling_eV": 0.89, "spin_orbit_coupling_included": true, "bare_ionisation_energy_eV": 6.46, "bare_electron_affinity_eV": 5.19}, "film": {"formula": "MgPSe3", "space_group": "R-3", "lattice_lengths_A": [6.392, 6.392, 20.19], "face": "(0001)", "cells_in_the_ending": 1, "outer_planes_before_relaxing": "Se₃, P at 0.6 Å, Mg₂ at 1.7 Å, P at 2.8 Å", "on_the_relaxed_bare_face": "each element's outermost atom lies at a depth of 0.0 Å for Se, 0.6 Å for P and 1.7 Å for Mg", "note": "The lattice lengths are the unstrained crystal's, and the bare levels the strained film's.", "hse06_gap_eV": 3.0, "r2scan_rvv10_gap_without_spin_orbit_coupling_eV": 2.45, "spin_orbit_coupling_included": true, "bare_ionisation_energy_eV": 6.73, "bare_electron_affinity_eV": 3.73}, "fit": "1 cell of MgPSe₃(0001) on 3 of SnSe₂(0001), with [11-20] along [1-100], in 38.2 Å² and 66 atoms; the film is strained by +3.9% and +3.9% in the plane and −2.1% along its normal", "values": {"valence_offset_eV": -0.34, "conduction_offset_eV": 1.39, "work_of_separation_J_per_m2": 0.26, "shortest_distance_across_A": 3.84, "interface_dipole_eV": -0.07, "alignment": "straddling (type I), with the lower conduction edge in SnSe₂ and the higher valence edge in SnSe₂"}, "standard_errors": {}, "definitions": {"valence_offset_eV": "The film's valence edge less the substrate's.", "conduction_offset_eV": "The film's conduction edge less the substrate's.", "work_of_separation_J_per_m2": "The energy to part the interface into two relaxed slabs, with the film still strained.", "shortest_distance_across_A": "The shortest distance between an atom of the substrate and one of the film.", "interface_dipole_eV": "How far joining raises the film's levels against the substrate's, from where a common vacuum level puts them."}, "search": ["the learned potential PET-MAD, with D3's dispersion, relaxed 32 placings, and has a work of separation of 0.27 J/m² for this one", "SnSe₂ ends, before relaxing and in one cell of its face, in Se, Sn at 1.6 Å", "MgPSe₃ ends, before relaxing and in one cell of its face, in Se₃, P at 0.6 Å, Mg₂ at 1.7 Å, P at 2.8 Å"], "other_endings": [], "bonding": "shortest distance across 3.84 Å (Se–Se, the film's atom first); contacts within 1.17 times their covalent radii and 0.7 Å of both atoms' shortest: none", "structure": {"cell_A": [[0.0, 6.642, 0.0], [-5.752, -3.321, 0.0], [0.0, 0.0, 56.0]], "symbols": "Se Sn Se Se Sn Se Se Sn Se Se Sn Se Se Sn Se Se Sn Se Se Sn Se Se Sn Se Se Sn Se Se Sn Se Se Sn Se Se Sn Se Se Se Se P Mg Mg P Se Se Se Se Se Se P Mg Mg P Se Se Se Se Se Se P Mg Mg P Se Se Se", "substrate_atoms": 36, "positions_from_the_learned_potential_A": [[-1.91, 1.11, 7.32], [-3.83, 0.0, 8.88], [-3.83, 2.22, 10.46], [-1.92, 1.11, 13.49], [-3.83, -0.0, 15.07], [-3.83, 2.21, 16.64], [-1.92, 1.11, 19.71], [-3.83, -0.0, 21.29], [-3.83, 2.21, 22.86], [-1.92, 1.12, 25.88], [-3.83, 0.01, 27.45], [-3.84, 2.23, 29.02], [-3.83, -2.21, 7.32], [-5.74, 3.32, 8.88], [-5.75, -1.1, 10.46], [-3.83, -2.21, 13.49], [0.0, 0.0, 15.07], [0.0, 2.21, 16.64], [-3.83, -2.21, 19.71], [0.0, 0.0, 21.29], [0.0, 2.21, 22.86], [-3.84, -2.2, 25.89], [-0.0, 0.01, 27.45], [-0.0, 2.23, 29.02], [-5.74, 1.11, 7.32], [-1.91, 3.32, 8.88], [-1.91, 5.54, 10.46], [0.0, 4.43, 13.49], [-1.92, 3.32, 15.07], [-1.92, 5.53, 16.64], [0.0, 4.43, 19.71], [-1.92, 3.32, 21.29], [-1.92, 5.53, 22.86], [-0.0, 4.44, 25.88], [-1.92, 3.33, 27.45], [-1.92, -1.09, 29.03], [-0.07, 2.24, 48.68], [-1.91, -0.97, 48.68], [-3.78, 2.22, 48.68], [-1.92, 1.16, 48.12], [-3.84, -2.16, 47.02], [-0.01, 4.49, 47.0], [-1.92, 1.17, 45.91], [-3.77, 0.08, 45.34], [-1.94, 3.31, 45.34], [-0.06, 0.11, 45.34], [-3.91, 2.25, 42.11], [-5.73, -0.98, 42.11], [-1.87, 5.53, 42.12], [-0.01, 4.48, 41.54], [-1.92, 1.16, 40.47], [-3.83, -2.16, 40.42], [-0.0, 4.48, 39.34], [-1.84, 3.38, 38.77], [-0.03, 6.63, 38.77], [-3.89, 0.11, 38.77], [-1.99, -1.09, 35.54], [-3.82, 2.33, 35.54], [-5.7, -1.12, 35.54], [-3.83, -2.18, 34.97], [-5.75, 1.14, 33.88], [-1.92, 1.14, 33.86], [-3.84, -2.18, 32.77], [-5.69, -3.26, 32.2], [-3.84, -0.04, 32.2], [-1.98, 3.4, 32.21]], "relaxed_positions_A": [[-1.91, 1.11, 7.32], [-3.83, 0.0, 8.88], [-3.83, 2.22, 10.46], [-1.92, 1.11, 13.49], [-3.83, 0.0, 15.07], [-3.83, 2.21, 16.64], [-1.92, 1.11, 19.71], [-3.83, 0.0, 21.29], [-3.83, 2.21, 22.86], [-1.92, 1.12, 25.88], [-3.83, 0.01, 27.45], [-3.84, 2.23, 29.02], [-3.83, -2.21, 7.32], [-5.74, 3.32, 8.88], [-5.75, -1.1, 10.46], [-3.83, -2.21, 13.49], [0.0, 0.0, 15.07], [0.0, 2.21, 16.64], [-3.83, -2.21, 19.71], [0.0, 0.0, 21.29], [0.0, 2.21, 22.86], [-3.84, -2.2, 25.89], [-0.0, 0.01, 27.45], [-0.0, 2.23, 29.02], [-5.74, 1.11, 7.32], [-1.91, 3.32, 8.88], [-1.91, 5.54, 10.46], [0.0, 4.43, 13.49], [-1.92, 3.32, 15.07], [-1.92, 5.53, 16.64], [0.0, 4.43, 19.71], [-1.92, 3.32, 21.29], [-1.92, 5.53, 22.86], [-0.0, 4.44, 25.88], [-1.92, 3.33, 27.45], [-1.92, -1.09, 29.03], [-0.07, 2.24, 48.68], [-1.91, -0.97, 48.68], [-3.78, 2.22, 48.68], [-1.92, 1.16, 48.12], [-3.84, -2.16, 47.02], [-0.01, 4.49, 47.0], [-1.92, 1.17, 45.91], [-3.77, 0.08, 45.34], [-1.94, 3.31, 45.34], [-0.06, 0.11, 45.34], [-3.91, 2.25, 42.11], [-5.73, -0.98, 42.11], [-1.87, 5.53, 42.12], [-0.01, 4.48, 41.54], [-1.92, 1.16, 40.47], [-3.83, -2.16, 40.42], [-0.0, 4.48, 39.34], [-1.84, 3.38, 38.77], [-0.03, 6.63, 38.77], [-3.89, 0.11, 38.77], [-1.99, -1.09, 35.54], [-3.82, 2.33, 35.54], [-5.7, -1.12, 35.54], [-3.83, -2.18, 34.97], [-5.75, 1.14, 33.88], [-1.92, 1.14, 33.86], [-3.84, -2.18, 32.77], [-5.69, -3.26, 32.2], [-3.84, -0.04, 32.2], [-1.98, 3.4, 32.21]], "largest_force_eV_per_A": 0.053}, "run_times": ["structure search with the learned potential PET-MAD and D3 (66 atoms): 86 s on 16 vCPUs (Intel Xeon).", "r²SCAN+rVV10 potentials and edges of a bulk crystal in our DFT code, 2 runs (3 to 10 atoms): 5 to 7 s each on 16 vCPUs (AMD EPYC, Intel Xeon).", "HSE06 band edges of a bulk crystal in our DFT code, 2 runs (3 to 10 atoms): 6 to 19 s each on 16 vCPUs (AMD EPYC, Intel Xeon).", "r²SCAN+rVV10 relaxation of a slab in our DFT code, 3 runs (30 to 66 atoms): 40 to 115 s each on 16 vCPUs (Intel Xeon).", "r²SCAN+rVV10 single point of a slab in our DFT code, 3 runs (30 to 66 atoms): 28 to 99 s each on 16 vCPUs (Intel Xeon)."]}